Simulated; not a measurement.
{"formula": "Mn6GeSi", "space_group": "P4/mmm", "property": "Bader charges", "method": {"name": "r²SCAN, with Bader's analysis of the density", "program": "our DFT code", "known_error": "In our tests on over 100 crystals, our DFT code's and VASP's mean charges of an element differed by 0.01 e in the median, and by about 0.3 e at most, in perchlorates, where our DFT code's match a calculation with all the electrons."}, "notes": ["Sites are numbered by element in the order of the structure's list, and are given only where an element's atoms differ by 0.05 e or more.", "A Bader charge is not an oxidation state: in a salt it's usually smaller, and in an alloy it also counts how the atoms share the space.", "Our own script averages the atoms' charges, and gives any maximum of the density on a bond between two like atoms of a non-metal or metalloid to those atoms.", "Electrons between the atoms, as in an electride, count as an atom's unless the density has a maximum there.", "The remaining notes are on the crystal's structure and ground state.", "A non-collinear magnetic order, of which none was calculated, may be lower.", "r²SCAN can give a metal moments that are too large, or that the real one lacks, and can choose the wrong order.", "r²SCAN's large moments on Mn made several metals' volumes over 5% too large in our tests."], "caution": "The crystal's structure or ground state is in some doubt; see the notes after the results.", "values": {"mean_charges_e": {"Mn": 0.26, "Ge": -0.81, "Si": -0.75}, "charges_of_unlike_sites_e": {"Mn1": 0.31, "Mn2": 0.24, "Mn3": 0.25}, "mean_basin_volumes_Å3": {"Mn": 12.1, "Ge": 17.5, "Si": 16.1}}, "structure": {"cell": {"a": 3.786, "c": 7.393}, "sites": [["Mn", "1a", 0, 0, 0], ["Mn", "1b", 0, 0, 0.5], ["Mn", "4i", 0, 0.5, 0.2584], ["Ge", "1c", 0.5, 0.5, 0], ["Si", "1d", 0.5, 0.5, 0.5]], "relaxed_in": "r²SCAN", "starting_structure": "a guess, made by putting other elements into another crystal's structure, and relaxing or resizing it with learned potentials"}, "ground_state": {"method": "r²SCAN", "program": "our DFT code", "energy_above_hull_meV_per_atom": 37, "magnetic_order": "ferrimagnetic", "kind_of_order_is_decided_in_this_method": false}, "notes_on_the_results": {"notes": ["The remaining notes are on the crystal's structure and ground state.", "Learned potentials relaxed some other structures of this formula and put them higher, and DFT didn't calculate them, so one may still be lower.", "The magnetic order is undecided, since the lowest states are too close to rank with confidence.", "In its magnetic order, a distortion shifts atoms by up to 0.08 Å, which is averaged out in the structure that is given."]}, "run_times": {"this_property": ["Our DFT code, r²SCAN single point with Bader charges (8 atoms, 968 k-points, spin-polarised): 2.2 min on 4 vCPUs (AMD EPYC)."]}}